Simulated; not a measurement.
{"series": "A film of wurtzite AlN (0001), 8 cation planes thick, at the polar bulk's lattice, between IrAl(110) electrodes, polarised upwards, with one N moved from the film's outermost layer into the electrode", "what_changes": "the defect's depth, from the bottom", "about": "These values are gathered from the members' own records, and the series may have further members that aren't given here. A pair of members is compared in the methods that have both. The methods disagree on it if two put it in opposite orders, each by more than any stated margin, and it's otherwise too close to tell if one is within that margin. Signs are counted likewise. A percentage is null where the mean size is within the margin. Agreement between methods doesn't show that they're right.", "quantities": [{"quantity": "the energy to make the defect, in eV", "methods_and_checks": ["Each is a shorted, periodic stack at 0 K, relaxed in r²SCAN+rVV10 in VASP from one domain, with interfaces that the learned potential PET-MAD proposed. The other methods are single points on that structure. The electrodes are strained onto the film, by amounts and in cells that can differ between members. An alloy is one ordered arrangement. A stack with an electrode of pure Fe, Co or Ni has collinear spin, and any other has no spin, even if it's magnetic. A defect can trade electrons with the electrodes, and a charged one is then a sheet of charge, which can cost more than a dilute one would. These energies have no measured values to be checked against. Faces of nearly the same energy can have very different barriers, and the search can miss a lower one. Between HfO₂, Hf₀.₅Zr₀.₅O₂ and ZrO₂ on one electrode, beyond the usual shift between those films, 30% of the barriers differed by over 0.25 eV (14% of their mean), and the worst by 2.5 eV, which can reverse the change on switching. So such a difference may come from the face that was found, and not from the film or electrode."], "members": [{"member": "at the bottom face", "note": "There is one in 83 Å², and the emptied site is -0.5 Å above the bottom cation plane and the atom is -3.4 Å above the bottom cation plane. It has doubts on a distorted electrode and the k-mesh.", "r²SCAN+rVV10": 3.31, "PBEsol": 2.91, "LDA": 2.74, "RPBE": 3.59}, {"member": "at the top face", "note": "There is one in 83 Å², and the emptied site is 16.7 Å above the bottom cation plane and the atom is 21.7 Å above the bottom cation plane. It has doubts on the k-mesh.", "r²SCAN+rVV10": 4.54, "PBEsol": 3.94, "LDA": 3.72, "RPBE": 4.56}], "agreement": {"margin": 0.05, "all methods": {"on_each_member's_sign": {"agree": 2, "disagree": 0}, "on_each_pair's_order": {"agree": 1, "disagree": 0}}, "PBEsol against r²SCAN+rVV10": {"on_each_member's_sign": {"agree": 2, "disagree": 0}, "on_each_pair's_order": {"agree": 1, "disagree": 0}, "mean_difference": -0.5, "mean_absolute_difference_as_percent_of_the_mean_size": 12.7, "mean_absolute_difference_in_changes_between_members_as_percent_of_their_mean_size": 16.3}, "LDA against r²SCAN+rVV10": {"on_each_member's_sign": {"agree": 2, "disagree": 0}, "on_each_pair's_order": {"agree": 1, "disagree": 0}, "mean_difference": -0.695, "mean_absolute_difference_as_percent_of_the_mean_size": 17.7, "mean_absolute_difference_in_changes_between_members_as_percent_of_their_mean_size": 20.3}, "RPBE against r²SCAN+rVV10": {"on_each_member's_sign": {"agree": 2, "disagree": 0}, "on_each_pair's_order": {"agree": 1, "disagree": 0}, "mean_difference": 0.15, "mean_absolute_difference_as_percent_of_the_mean_size": 3.8, "mean_absolute_difference_in_changes_between_members_as_percent_of_their_mean_size": 21.1}}}]}